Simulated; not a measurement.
{"material": "Fm-3m PbS(100) on R-3m RbLaSe₂(10-11)", "family": "junctions of semiconductors and insulators", "design": {"substrate": "RbLaSe2", "film": "PbS", "fit": 1}, "method": "One abrupt interface between two stoichiometric slabs in vacuum, at 0 K, with the film strained to the substrate. Indices are on the axes of each space group's standard setting. Each crystal was relaxed beforehand in r²SCAN+rVV10 in VASP. The learned potential PET-MAD ranked its faces and endings, and with D3 chose the arrangement, and but for magnetic metals and some other magnets set the film's thinning and inner displacements and each slab's far face, which DFT holds as they are. r²SCAN+rVV10 in our DFT code (PAW, 480 eV, dipole correction) relaxed up to 6 Å on each side of the interface, and the same atoms of each slab alone, for up to three pairs of endings. The values are those of the pair with the highest work of separation less the cost of its two cuts, which is the potential's less what the bare slabs gain in DFT. Band edges are those of the unstrained bulk crystals in HSE06, plus any spin–orbit shift, lined up by the atoms' potentials in each slab's middle, and followed to the interface along any field there. The spin–orbit shifts of PbS are HSE06's own, on that build. They're how far the whole zone's edges move, against the mean potential, when the coupling is turned on. The spin–orbit shifts of RbLaSe₂ are from r²SCAN in VASP.", "check_against_measurements": {"summary": "The valence offsets were compared with published measurements on 103 pairs, whatever face was measured, and the conduction offsets on 40, many of them derived from measured gaps. They were 0.91 and 0.93 eV off (root mean square). Half of the valence offsets were within 0.38 eV, but 19 missed by over 1 eV, and the worst by 3.9 eV. Sorted afterwards, those with a face that is said to be made neutral by a partly filled plane, or with a warning of a field, did no better than predicting no change, and those with a gap of over 6 eV were about 1.2 eV off. The work and the dipole are unchecked. About a fifth of the library was added after this comparison: most of its magnets, ordered alloys and semimetals, every crystal of over 24 atoms, and those with Pr, Nd or a noble gas.", "properties": {"valence offset": {"bar": "missed, with a mean error in a change of 0.92 eV, against a bar of 0.35 and 1.76 for predicting no change", "least_change_taken_as_resolved": "0.95 eV"}, "conduction offset": {"bar": "missed, with a mean error in a change of 0.70 eV, against a bar of 0.35 and 1.42 for predicting no change", "least_change_taken_as_resolved": "0.95 eV"}}}, "known_limit": "Our DFT code often warns that a k-mesh, which is shifted off Γ, lacks the crystal's symmetry. For 107 bulk crystals with that warning, the HSE06 gaps were within 0.1 eV of VASP's. Its effect on the slabs is untested.", "warnings": ["Nothing tests how far the two crystals would react in time, or whether this interface could be grown. Other faces, endings or oxygen contents can give very different values."], "caution": "Some of these results are doubtful; see the notes after them.", "substrate": {"formula": "RbLaSe2", "space_group": "R-3m", "lattice_lengths_A": [4.443, 4.443, 23.658], "face": "(10-11)", "cells_in_the_ending": 2, "outer_planes_before_relaxing": "Rb, Se₂ at 0.9 Å, La₂ at 1.9 Å, Se₂ at 2.9 Å", "on_the_relaxed_bare_face": "each element's outermost atom lies at a depth of 0.0 Å for Rb, 0.9 Å for Se and 2.0 Å for La", "hse06_gap_eV": 2.87, "r2scan_rvv10_gap_without_spin_orbit_coupling_eV": 2.58, "spin_orbit_coupling_included": true, "bare_ionisation_energy_eV": 4.77, "bare_electron_affinity_eV": 1.9}, "film": {"formula": "PbS", "space_group": "Fm-3m", "lattice_lengths_A": [5.944, 5.944, 5.944], "face": "(100)", "cells_in_the_ending": 1, "outer_planes_before_relaxing": "PbS, PbS at 3.0 Å", "on_the_relaxed_bare_face": "each element's outermost atom lies at a depth of 0.0 Å for Pb and 0.0 Å for S", "note": "The lattice lengths are the unstrained crystal's, and the bare levels the strained film's.", "hse06_gap_eV": 0.3, "r2scan_rvv10_gap_without_spin_orbit_coupling_eV": 0.59, "spin_orbit_coupling_included": true, "bare_ionisation_energy_eV": 4.41, "bare_electron_affinity_eV": 4.1}, "fit": "8 cells of PbS(100) on 4 of RbLaSe₂(10-11), with [01-1] along [01-1-1], in 142.0 Å² and 208 atoms; the film is strained by +2.7% and −2.2% in the plane and +0.1% along its normal", "values": {"valence_offset_eV": 1.03, "conduction_offset_eV": -1.54, "work_of_separation_J_per_m2": 0.43, "shortest_distance_across_A": 2.83, "interface_dipole_eV": 0.66, "alignment": "straddling (type I), with the lower conduction edge in PbS and the higher valence edge in PbS"}, "standard_errors": {}, "definitions": {"valence_offset_eV": "The film's valence edge less the substrate's.", "conduction_offset_eV": "The film's conduction edge less the substrate's.", "work_of_separation_J_per_m2": "The energy to part the interface into two relaxed slabs, with the film still strained.", "shortest_distance_across_A": "The shortest distance between an atom of the substrate and one of the film.", "interface_dipole_eV": "How far joining raises the film's levels against the substrate's, from where a common vacuum level puts them."}, "search": ["the learned potential PET-MAD, with D3's dispersion, relaxed 32 placings, and has a work of separation of 0.44 J/m² for this one", "RbLaSe₂(10-11) is made neutral by a partly filled outer plane, and ends, before relaxing and in 2 cells of its face, in Rb, Se₂ at 0.9 Å, La₂ at 1.9 Å, Se₂ at 2.9 Å", "PbS ends, before relaxing and in one cell of its face, in PbS, PbS at 3.0 Å"], "other_endings": [], "bonding": "shortest distance across 2.83 Å (Pb–Se, the film's atom first); contacts within 1.17 times their covalent radii and 0.7 Å of both atoms' shortest: Pb–Se 2.8 per nm² at 2.83–3.05 Å, S–La 2.1 per nm² at 2.90–3.56 Å, S–Rb 2.1 per nm² at 3.11–3.47 Å, Pb–Rb 1.4 per nm² at 3.32–3.45 Å", "structure": {"cell_A": [[-2.221, 7.99, 0.0], [-15.55, -7.99, 0.0], [0.0, 0.0, 56.0]], "symbols": "Rb Se Se La La Se Se Rb Rb Se Se La La Se Se Rb Rb Se Se La La Se Se Rb Rb Se Se La La Se Se Rb Rb Se Se La La Se Se Rb Rb Se Se La La Se Se Rb Rb Se Se La La Se Se Rb Rb Se Se La La Se Se Rb Rb Se Se La La Se Se Rb Rb Se Se La La Se Se Rb Pb S Pb S Pb S Pb S Pb S Pb S Pb S Pb S Pb S Pb S Pb S Pb S Pb S Pb S Pb S Pb S Pb S Pb S Pb S Pb S Pb S Pb S Pb S Pb S Pb S Pb S Pb S Pb S Pb S Pb S Pb S Pb S Pb S Pb S Pb S Pb S Pb S Pb S Pb S Pb S Pb S Pb S Pb S Pb S Pb S Pb S Pb S Pb S Pb S Pb S Pb S Pb S Pb S Pb S Pb S Pb S Pb S Pb S Pb S Pb S Pb S Pb S Pb S Pb S", "substrate_atoms": 80, "positions_from_the_learned_potential_A": [[-4.48, 5.14, 7.1], [-2.26, 7.45, 8.02], [-4.4, -0.47, 7.99], [-6.68, 0.95, 9.1], [-2.2, 1.04, 9.15], [-4.47, 2.96, 9.95], [-8.86, 2.89, 10.0], [-2.17, 5.42, 10.81], [-6.71, 5.44, 10.79], [-6.65, -0.03, 11.84], [-2.23, -0.03, 11.85], [-4.44, 1.83, 12.78], [-8.89, 1.83, 12.78], [-2.22, 3.63, 13.79], [-6.66, 3.63, 13.79], [-6.66, -1.85, 14.68], [-4.44, 6.14, 14.68], [-4.44, 0.65, 15.57], [-8.89, 0.65, 15.57], [-2.22, 2.45, 16.58], [-6.66, 2.45, 16.58], [-8.89, 4.25, 17.58], [-4.44, 4.25, 17.58], [-4.44, -1.24, 18.48], [-2.22, 6.75, 18.48], [-2.22, 1.27, 19.37], [-6.66, 1.27, 19.37], [-8.87, 3.06, 20.4], [-4.47, 3.08, 20.37], [-6.66, 4.85, 21.41], [-2.23, 4.86, 21.39], [-2.17, -0.57, 22.23], [-6.7, -0.69, 22.23], [-8.81, 1.79, 23.09], [-4.36, 1.94, 23.12], [-6.66, 3.57, 24.22], [-2.22, 3.83, 24.18], [-4.51, 5.54, 24.96], [-6.74, -2.71, 25.06], [-4.74, -0.19, 25.46], [-11.14, -2.85, 7.1], [-8.93, -0.54, 8.02], [-13.28, -0.47, 7.99], [-15.57, 0.95, 9.1], [-11.09, 1.04, 9.15], [-11.14, -5.03, 9.95], [-15.52, -5.1, 10.0], [-8.84, -2.57, 10.81], [-13.37, -2.55, 10.79], [-15.54, -0.03, 11.84], [-11.12, -0.03, 11.85], [-13.33, 1.83, 12.78], [-15.55, -6.16, 12.78], [-8.89, -4.36, 13.79], [-13.33, -4.36, 13.79], [-15.55, -1.85, 14.68], [-11.11, -1.85, 14.68], [-13.33, 0.65, 15.57], [-15.55, -7.34, 15.57], [-11.11, 2.45, 16.58], [-13.33, -5.54, 16.58], [-15.55, -3.74, 17.58], [-11.11, -3.74, 17.58], [-13.33, -1.24, 18.48], [-8.89, -1.24, 18.48], [-11.11, 1.27, 19.37], [-13.33, -6.72, 19.37], [-15.57, -4.94, 20.38], [-11.08, -4.93, 20.34], [-13.34, -3.1, 21.37], [-8.89, -3.19, 21.4], [-10.99, -0.69, 22.36], [-15.68, -0.58, 22.23], [-15.61, -6.05, 23.21], [-13.43, 1.84, 23.03], [-13.37, -4.28, 24.02], [-8.87, -4.54, 24.19], [-11.12, -2.89, 25.24], [-15.54, -2.49, 25.01], [-13.19, -0.21, 25.47], [-6.21, 2.73, 48.9], [-3.56, 1.23, 48.86], [-3.57, 1.23, 46.09], [-6.2, 2.72, 46.13], [-6.21, 2.73, 42.98], [-3.57, 1.23, 42.98], [-3.57, 1.23, 40.0], [-6.21, 2.73, 40.0], [-6.21, 2.73, 37.03], [-3.57, 1.23, 37.03], [-3.57, 1.23, 34.05], [-6.21, 2.73, 34.05], [-6.25, 2.79, 31.18], [-3.55, 1.24, 31.01], [-3.38, 1.18, 28.31], [-6.37, 2.71, 27.04], [-5.1, -1.27, 48.9], [-4.67, 5.22, 48.86], [-4.68, 5.22, 46.09], [-5.09, -1.27, 46.13], [-5.1, -1.27, 42.98], [-4.68, 5.23, 42.98], [-4.68, 5.23, 40.0], [-5.1, -1.27, 40.0], [-5.1, -1.27, 37.03], [-4.68, 5.23, 37.03], [-4.68, 5.23, 34.05], [-5.1, -1.27, 34.05], [-5.1, -1.33, 31.05], [-4.65, 5.19, 31.1], [-4.71, 5.02, 27.75], [-5.31, -1.34, 28.31], [-10.38, 1.73, 48.9], [-7.73, 0.23, 48.86], [-7.73, 0.23, 46.09], [-10.37, 1.73, 46.13], [-10.38, 1.73, 42.98], [-7.74, 0.23, 42.98], [-7.74, 0.23, 40.0], [-10.38, 1.73, 40.0], [-10.38, 1.73, 37.03], [-7.74, 0.23, 37.03], [-7.74, 0.23, 34.05], [-10.38, 1.73, 34.05], [-10.44, 1.81, 31.2], [-7.68, 0.26, 30.98], [-7.62, 0.06, 28.19], [-10.86, 2.03, 26.71], [-9.27, -2.27, 48.9], [-8.84, 4.22, 48.86], [-8.85, 4.22, 46.09], [-9.26, -2.27, 46.13], [-9.27, -2.27, 42.98], [-8.85, 4.23, 42.98], [-8.85, 4.23, 40.0], [-9.27, -2.27, 40.0], [-9.27, -2.27, 37.03], [-8.85, 4.23, 37.03], [-8.85, 4.23, 34.05], [-9.27, -2.27, 34.05], [-9.19, -2.33, 31.1], [-8.79, 4.17, 31.14], [-8.87, 4.08, 27.64], [-9.24, -2.24, 28.35], [-14.54, 0.73, 48.9], [-11.89, -0.77, 48.86], [-11.9, -0.77, 46.09], [-14.53, 0.73, 46.13], [-14.54, 0.73, 42.98], [-11.9, -0.77, 42.98], [-11.9, -0.77, 40.0], [-14.54, 0.73, 40.0], [-14.54, 0.73, 37.03], [-11.9, -0.77, 37.03], [-11.9, -0.77, 34.05], [-14.54, 0.73, 34.05], [-14.57, 0.77, 30.91], [-11.84, -0.77, 31.04], [-11.66, -0.95, 28.32], [-14.73, 0.81, 28.07], [-13.43, -3.26, 48.9], [-10.78, -4.77, 48.86], [-10.79, -4.76, 46.09], [-13.42, -3.27, 46.13], [-13.43, -3.26, 42.98], [-10.79, -4.76, 42.98], [-10.79, -4.76, 40.0], [-13.43, -3.26, 40.0], [-13.43, -3.26, 37.03], [-10.79, -4.76, 37.03], [-10.79, -4.76, 34.05], [-13.43, -3.26, 34.05], [-13.48, -3.25, 31.01], [-10.7, -4.8, 31.06], [-10.79, -4.62, 27.77], [-13.49, -3.06, 28.24], [-0.94, -0.27, 48.9], [-16.06, -1.77, 48.86], [-16.07, -1.77, 46.09], [-0.93, -0.27, 46.13], [-0.94, -0.27, 42.98], [-16.07, -1.77, 42.98], [-16.07, -1.77, 40.0], [-0.94, -0.27, 40.0], [-0.94, -0.27, 37.03], [-16.07, -1.77, 37.03], [-16.07, -1.77, 34.05], [-0.94, -0.27, 34.05], [-0.9, -0.33, 31.0], [-16.05, -1.77, 31.03], [-15.99, -1.83, 27.88], [-1.03, -0.2, 28.19], [-2.05, 3.73, 48.9], [-14.95, -5.77, 48.86], [-14.95, -5.76, 46.09], [-2.04, 3.72, 46.13], [-2.05, 3.73, 42.98], [-14.96, -5.76, 42.98], [-14.96, -5.76, 40.0], [-2.05, 3.73, 40.0], [-2.05, 3.73, 37.03], [-14.96, -5.76, 37.03], [-14.96, -5.76, 34.05], [-2.05, 3.73, 34.05], [-2.1, 3.81, 30.98], [-14.95, -5.76, 30.88], [-14.95, -5.86, 28.11], [-2.23, 3.68, 27.88]], "relaxed_positions_A": [[-4.48, 5.14, 7.1], [-2.26, 7.45, 8.02], [-4.4, -0.47, 7.99], [-6.68, 0.95, 9.1], [-2.2, 1.04, 9.15], [-4.47, 2.96, 9.95], [-8.86, 2.89, 10.0], [-2.17, 5.42, 10.81], [-6.71, 5.44, 10.79], [-6.65, -0.03, 11.84], [-2.23, -0.03, 11.85], [-4.44, 1.83, 12.78], [-8.89, 1.83, 12.78], [-2.22, 3.63, 13.79], [-6.66, 3.63, 13.79], [-6.66, -1.85, 14.68], [-4.44, 6.14, 14.68], [-4.44, 0.65, 15.57], [-8.89, 0.65, 15.57], [-2.22, 2.45, 16.58], [-6.66, 2.45, 16.58], [-8.89, 4.25, 17.58], [-4.44, 4.25, 17.58], [-4.44, -1.24, 18.48], [-2.22, 6.75, 18.48], [-2.22, 1.27, 19.37], [-6.66, 1.27, 19.37], [-8.87, 3.06, 20.4], [-4.46, 3.09, 20.37], [-6.66, 4.86, 21.42], [-2.22, 4.86, 21.42], [-2.17, -0.58, 22.24], [-6.7, -0.69, 22.24], [-8.81, 1.79, 23.11], [-4.35, 1.94, 23.13], [-6.66, 3.57, 24.24], [-2.23, 3.81, 24.24], [-4.52, 5.56, 24.98], [-6.74, -2.7, 25.08], [-4.74, -0.18, 25.47], [-11.14, -2.85, 7.1], [-8.93, -0.54, 8.02], [-13.28, -0.47, 7.99], [-15.57, 0.95, 9.1], [-11.09, 1.04, 9.15], [-11.14, -5.03, 9.95], [-15.52, -5.1, 10.0], [-8.84, -2.57, 10.81], [-13.37, -2.55, 10.79], [-15.54, -0.03, 11.84], [-11.12, -0.03, 11.85], [-13.33, 1.83, 12.78], [-15.55, -6.16, 12.78], [-8.89, -4.36, 13.79], [-13.33, -4.36, 13.79], [-15.55, -1.85, 14.68], [-11.11, -1.85, 14.68], [-13.33, 0.65, 15.57], [-15.55, -7.34, 15.57], [-11.11, 2.45, 16.58], [-13.33, -5.54, 16.58], [-15.55, -3.74, 17.58], [-11.11, -3.74, 17.58], [-13.33, -1.24, 18.48], [-8.89, -1.24, 18.48], [-11.11, 1.27, 19.37], [-13.33, -6.72, 19.37], [-15.58, -4.93, 20.38], [-11.08, -4.93, 20.34], [-13.34, -3.09, 21.38], [-8.89, -3.19, 21.41], [-10.99, -0.69, 22.37], [-15.69, -0.58, 22.24], [-15.62, -6.05, 23.23], [-13.43, 1.84, 23.04], [-13.37, -4.29, 24.02], [-8.87, -4.55, 24.2], [-11.11, -2.89, 25.28], [-15.53, -2.48, 25.02], [-13.2, -0.2, 25.48], [-6.22, 2.74, 48.88], [-3.57, 1.24, 48.84], [-3.57, 1.24, 46.06], [-6.21, 2.74, 46.11], [-6.22, 2.74, 42.96], [-3.58, 1.25, 42.96], [-3.58, 1.25, 39.98], [-6.22, 2.74, 39.98], [-6.22, 2.74, 37.0], [-3.58, 1.25, 37.0], [-3.58, 1.25, 34.03], [-6.22, 2.74, 34.03], [-6.25, 2.78, 31.17], [-3.56, 1.25, 31.04], [-3.37, 1.19, 28.33], [-6.35, 2.7, 27.03], [-5.11, -1.25, 48.88], [-4.68, 5.24, 48.84], [-4.68, 5.24, 46.06], [-5.1, -1.25, 46.11], [-5.11, -1.25, 42.96], [-4.69, 5.24, 42.96], [-4.69, 5.24, 39.98], [-5.11, -1.25, 39.98], [-5.11, -1.25, 37.0], [-4.69, 5.24, 37.0], [-4.69, 5.24, 34.03], [-5.11, -1.25, 34.03], [-5.08, -1.32, 31.05], [-4.65, 5.2, 31.1], [-4.71, 5.01, 27.75], [-5.33, -1.32, 28.31], [-10.38, 1.75, 48.88], [-7.73, 0.24, 48.84], [-7.74, 0.25, 46.06], [-10.37, 1.74, 46.11], [-10.38, 1.75, 42.96], [-7.74, 0.25, 42.96], [-7.74, 0.25, 39.98], [-10.38, 1.75, 39.98], [-10.38, 1.75, 37.0], [-7.74, 0.25, 37.0], [-7.74, 0.25, 34.03], [-10.38, 1.75, 34.03], [-10.42, 1.8, 31.18], [-7.69, 0.26, 31.02], [-7.63, 0.07, 28.2], [-10.85, 2.03, 26.72], [-9.27, -2.25, 48.88], [-8.84, 4.24, 48.84], [-8.85, 4.24, 46.06], [-9.26, -2.25, 46.11], [-9.27, -2.25, 42.96], [-8.85, 4.24, 42.96], [-8.85, 4.24, 39.98], [-9.27, -2.25, 39.98], [-9.27, -2.25, 37.0], [-8.85, 4.24, 37.0], [-8.85, 4.24, 34.03], [-9.27, -2.25, 34.03], [-9.18, -2.34, 31.1], [-8.81, 4.18, 31.14], [-8.86, 4.05, 27.64], [-9.23, -2.26, 28.34], [-14.55, 0.75, 48.88], [-11.9, -0.76, 48.84], [-11.9, -0.75, 46.06], [-14.54, 0.74, 46.11], [-14.55, 0.75, 42.96], [-11.91, -0.75, 42.96], [-11.91, -0.75, 39.98], [-14.55, 0.75, 39.98], [-14.55, 0.75, 37.0], [-11.91, -0.75, 37.0], [-11.91, -0.75, 34.03], [-14.55, 0.75, 34.03], [-14.55, 0.76, 30.91], [-11.86, -0.76, 31.05], [-11.64, -0.96, 28.31], [-14.74, 0.81, 28.06], [-13.44, -3.25, 48.88], [-10.79, -4.75, 48.84], [-10.79, -4.75, 46.06], [-13.43, -3.25, 46.11], [-13.44, -3.25, 42.96], [-10.8, -4.75, 42.96], [-10.8, -4.75, 39.98], [-13.44, -3.25, 39.98], [-13.44, -3.25, 37.0], [-10.8, -4.75, 37.0], [-10.8, -4.75, 34.03], [-13.44, -3.25, 34.03], [-13.47, -3.25, 31.0], [-10.71, -4.79, 31.05], [-10.78, -4.62, 27.77], [-13.49, -3.04, 28.23], [-0.94, -0.25, 48.88], [-16.06, -1.75, 48.84], [-16.07, -1.75, 46.06], [-0.93, -0.26, 46.11], [-0.94, -0.25, 42.96], [-16.07, -1.75, 42.96], [-16.07, -1.75, 39.98], [-0.94, -0.25, 39.98], [-0.94, -0.25, 37.0], [-16.07, -1.75, 37.0], [-16.07, -1.75, 34.03], [-0.94, -0.25, 34.03], [-0.88, -0.34, 31.0], [-16.06, -1.78, 31.05], [-16.0, -1.84, 27.88], [-1.01, -0.19, 28.18], [-2.05, 3.74, 48.88], [-14.95, -5.75, 48.84], [-14.96, -5.75, 46.06], [-2.04, 3.74, 46.11], [-2.05, 3.74, 42.96], [-14.96, -5.74, 42.96], [-14.96, -5.74, 39.98], [-2.05, 3.74, 39.98], [-2.05, 3.74, 37.0], [-14.96, -5.74, 37.0], [-14.96, -5.74, 34.03], [-2.05, 3.74, 34.03], [-2.08, 3.81, 30.99], [-14.96, -5.75, 30.89], [-14.95, -5.86, 28.11], [-2.23, 3.67, 27.79]], "largest_force_eV_per_A": 0.055}, "notes_on_the_results": {"warnings": ["RbLaSe₂'s bare levels, and so the dipole, are those of its partly filled plane, and may be far from a real surface's. So may the line-up, where the crystals hardly bond.", "Spin–orbit coupling may close or invert PbS's gap, so its edges may be out by a few tenths of an eV.", "The joined cell has rearranged, moving an atom of S in PbS by 1.5 Å, and another search could end elsewhere.", "The comparison with measurements had no search of the whole zone, and took every spin–orbit shift from r²SCAN, so it doesn't test how the edges of PbS are found here."]}, "run_times": ["structure search with the learned potential PET-MAD and D3 (208 atoms): 259 s on 16 vCPUs (Intel Xeon).", "r²SCAN+rVV10 potentials and edges of a bulk crystal in our DFT code, 2 runs (2 to 4 atoms): 5 s each on 16 vCPUs (AMD EPYC).", "HSE06 band edges of a bulk crystal in our DFT code, 2 runs (2 to 4 atoms): 8 to 10 s each on 16 vCPUs (AMD EPYC).", "r²SCAN+rVV10 relaxation of a slab in our DFT code, 3 runs (80 to 208 atoms): 72 to 1,337 s each on 16 vCPUs (AMD EPYC, Intel Xeon).", "r²SCAN+rVV10 single point of a slab in our DFT code (208 atoms): 433 s on 60 vCPUs (Intel Xeon).", "r²SCAN+rVV10 single point of a slab in our DFT code, 2 runs (80 to 128 atoms): 131 to 299 s each on 16 vCPUs (Intel Xeon).", "HSE06 band edges of RbLaSe₂, at listed points and over the zone, in our DFT code (4 atoms): 15 s on 16 vCPUs (AMD EPYC).", "HSE06 band edges of PbS, at listed points and over the zone, in our DFT code (2 atoms): 9 s on 16 vCPUs (AMD EPYC).", "HSE06 band edges of PbS over the zone, without and with spin–orbit coupling, each started from r²SCAN, in our DFT code (2 atoms): 54 s on 16 vCPUs (Intel Xeon)."]}